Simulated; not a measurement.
{"material": "P6₃mc BeO(10-10) on Fm-3m PbS(100)", "family": "junctions of semiconductors and insulators", "design": {"substrate": "PbS", "film": "BeO", "fit": 1}, "method": "One abrupt interface between two stoichiometric slabs in vacuum, at 0 K, with the film strained to the substrate. Indices are on the axes of each space group's standard setting. Each crystal was relaxed beforehand in r²SCAN+rVV10 in VASP. The learned potential PET-MAD ranked its faces and endings, and with D3 chose the arrangement, and but for magnetic metals and some other magnets set the film's thinning and inner displacements and each slab's far face, which DFT holds as they are. r²SCAN+rVV10 in our DFT code (PAW, 480 eV, dipole correction) relaxed up to 6 Å on each side of the interface, and the same atoms of each slab alone, for up to three pairs of endings. The values are those of the pair with the highest work of separation less the cost of its two cuts, which is the potential's less what the bare slabs gain in DFT. Band edges are those of the unstrained bulk crystals in HSE06, plus any spin–orbit shift, lined up by the atoms' potentials in each slab's middle, and followed to the interface along any field there. The spin–orbit shifts of PbS are HSE06's own, on that build. They're how far the whole zone's edges move, against the mean potential, when the coupling is turned on.", "check_against_measurements": {"summary": "The valence offsets were compared with published measurements on 103 pairs, whatever face was measured, and the conduction offsets on 40, many of them derived from measured gaps. They were 0.91 and 0.93 eV off (root mean square). Half of the valence offsets were within 0.38 eV, but 19 missed by over 1 eV, and the worst by 3.9 eV. Sorted afterwards, those with a face that is said to be made neutral by a partly filled plane, or with a warning of a field, did no better than predicting no change, and those with a gap of over 6 eV were about 1.2 eV off. The work and the dipole are unchecked. About a fifth of the library was added after this comparison: most of its magnets, ordered alloys and semimetals, every crystal of over 24 atoms, and those with Pr, Nd or a noble gas.", "properties": {"valence offset": {"bar": "missed, with a mean error in a change of 0.92 eV, against a bar of 0.35 and 1.76 for predicting no change", "least_change_taken_as_resolved": "0.95 eV"}, "conduction offset": {"bar": "missed, with a mean error in a change of 0.70 eV, against a bar of 0.35 and 1.42 for predicting no change", "least_change_taken_as_resolved": "0.95 eV"}}}, "known_limit": "Our DFT code often warns that a k-mesh, which is shifted off Γ, lacks the crystal's symmetry. For 107 bulk crystals with that warning, the HSE06 gaps were within 0.1 eV of VASP's. Its effect on the slabs is untested.", "warnings": ["Nothing tests how far the two crystals would react in time, or whether this interface could be grown. Other faces, endings or oxygen contents can give very different values."], "caution": "Some of these results are doubtful; see the notes after them.", "substrate": {"formula": "PbS", "space_group": "Fm-3m", "lattice_lengths_A": [5.944, 5.944, 5.944], "face": "(100)", "cells_in_the_ending": 1, "outer_planes_before_relaxing": "PbS, PbS at 3.0 Å", "on_the_relaxed_bare_face": "each element's outermost atom lies at a depth of 0.0 Å for Pb and 0.0 Å for S", "hse06_gap_eV": 0.3, "r2scan_rvv10_gap_without_spin_orbit_coupling_eV": 0.59, "spin_orbit_coupling_included": true, "bare_ionisation_energy_eV": 4.4, "bare_electron_affinity_eV": 4.1}, "film": {"formula": "BeO", "space_group": "P6_3mc", "lattice_lengths_A": [2.689, 2.689, 4.366], "face": "(10-10)", "cells_in_the_ending": 1, "outer_planes_before_relaxing": "BeO, BeO at 0.8 Å, BeO at 2.3 Å", "on_the_relaxed_bare_face": "each element's outermost atom lies at a depth of 0.0 Å for O and 0.2 Å for Be", "note": "The lattice lengths are the unstrained crystal's, and the bare levels the strained film's.", "hse06_gap_eV": 9.59, "r2scan_rvv10_gap_without_spin_orbit_coupling_eV": 8.51, "spin_orbit_coupling_included": false, "bare_ionisation_energy_eV": 8.46, "bare_electron_affinity_eV": -1.13}, "fit": "3 cells of BeO(10-10) on 2 of PbS(100), with [0001] along [011], in 35.3 Å² and 116 atoms; the film is strained by +4.2% and −3.7% in the plane and −0.4% along its normal", "values": {"valence_offset_eV": -3.67, "conduction_offset_eV": 5.62, "work_of_separation_J_per_m2": 0.78, "shortest_distance_across_A": 2.43, "interface_dipole_eV": 0.39, "alignment": "straddling (type I), with the lower conduction edge in PbS and the higher valence edge in PbS"}, "standard_errors": {}, "definitions": {"valence_offset_eV": "The film's valence edge less the substrate's.", "conduction_offset_eV": "The film's conduction edge less the substrate's.", "work_of_separation_J_per_m2": "The energy to part the interface into two relaxed slabs, with the film still strained.", "shortest_distance_across_A": "The shortest distance between an atom of the substrate and one of the film.", "interface_dipole_eV": "How far joining raises the film's levels against the substrate's, from where a common vacuum level puts them."}, "search": ["the learned potential PET-MAD, with D3's dispersion, relaxed 32 placings, and has a work of separation of 0.86 J/m² for this one", "PbS ends, before relaxing and in one cell of its face, in PbS, PbS at 3.0 Å", "BeO ends, before relaxing and in one cell of its face, in BeO, BeO at 0.8 Å, BeO at 2.3 Å"], "other_endings": [], "bonding": "shortest distance across 2.43 Å (Be–S, the film's atom first); contacts within 1.17 times their covalent radii and 0.7 Å of both atoms' shortest: none", "structure": {"cell_A": [[4.203, 0.0, 0.0], [0.0, 8.407, 0.0], [0.0, 0.0, 51.2]], "symbols": "Pb S Pb S Pb S Pb S Pb S Pb S Pb S Pb S Pb S Pb S Pb S Pb S Pb S Pb S Pb S Pb S Be O Be O Be O Be O Be O Be O Be O Be O Be O Be O Be O Be O Be O Be O Be O Be O Be O Be O Be O Be O Be O Be O Be O Be O Be O Be O Be O Be O Be O Be O Be O Be O Be O Be O Be O Be O Be O Be O Be O Be O Be O Be O", "substrate_atoms": 32, "positions_from_the_learned_potential_A": [[2.11, 2.1, 6.73], [0.01, 0.01, 6.78], [0.0, 8.4, 9.56], [2.11, 2.1, 9.51], [2.1, 2.1, 12.66], [0.0, 0.0, 12.66], [0.0, 0.0, 15.64], [2.1, 2.1, 15.64], [2.1, 2.1, 18.61], [0.0, 0.0, 18.61], [0.0, 0.0, 21.58], [2.1, 2.1, 21.58], [2.12, 2.08, 24.61], [0.0, 8.4, 24.58], [0.02, 8.39, 27.56], [2.19, 2.04, 27.56], [2.11, 6.31, 6.73], [0.01, 4.21, 6.78], [0.0, 4.2, 9.56], [2.11, 6.3, 9.51], [2.1, 6.3, 12.66], [0.0, 4.2, 12.66], [0.0, 4.2, 15.64], [2.1, 6.3, 15.64], [2.1, 6.3, 18.61], [0.0, 4.2, 18.61], [0.0, 4.2, 21.58], [2.1, 6.3, 21.58], [2.12, 6.3, 24.61], [4.2, 4.2, 24.49], [0.04, 4.18, 27.45], [2.19, 6.3, 27.57], [3.86, 2.72, 44.25], [2.38, 2.72, 44.47], [1.89, 1.32, 43.84], [0.26, 1.32, 43.78], [3.97, 1.32, 42.16], [2.36, 1.32, 42.18], [1.88, 2.72, 41.45], [0.26, 2.72, 41.46], [3.97, 2.73, 39.89], [2.36, 2.72, 39.88], [1.87, 1.32, 39.12], [0.26, 1.32, 39.14], [3.97, 1.32, 37.57], [2.36, 1.32, 37.56], [1.87, 2.73, 36.8], [0.26, 2.72, 36.82], [3.97, 2.73, 35.25], [2.36, 2.72, 35.24], [1.87, 1.32, 34.48], [0.26, 1.32, 34.5], [3.98, 1.32, 32.94], [2.36, 1.31, 32.91], [1.86, 8.33, 32.16], [0.26, 8.33, 32.19], [3.99, 2.69, 30.59], [2.37, 2.73, 30.62], [1.81, 1.36, 29.92], [0.27, 1.31, 29.91], [3.86, 5.53, 44.25], [2.38, 5.53, 44.47], [1.89, 4.13, 43.84], [0.26, 4.13, 43.78], [3.97, 4.13, 42.16], [2.36, 4.12, 42.18], [1.88, 5.53, 41.45], [0.26, 5.53, 41.46], [3.97, 5.53, 39.89], [2.36, 5.52, 39.88], [1.87, 4.13, 39.12], [0.26, 4.12, 39.14], [3.97, 4.13, 37.57], [2.36, 4.12, 37.56], [1.87, 5.53, 36.8], [0.26, 5.52, 36.82], [3.97, 5.53, 35.25], [2.36, 5.52, 35.24], [1.87, 4.13, 34.48], [0.26, 4.12, 34.5], [3.98, 4.13, 32.94], [2.36, 4.12, 32.91], [1.87, 2.71, 32.22], [0.26, 2.72, 32.19], [3.99, 5.56, 30.6], [2.37, 5.52, 30.61], [1.78, 4.13, 30.2], [0.29, 4.13, 29.91], [3.86, 8.33, 44.25], [2.38, 8.33, 44.47], [1.89, 6.93, 43.84], [0.26, 6.93, 43.78], [3.97, 6.93, 42.16], [2.36, 6.93, 42.18], [1.88, 8.33, 41.45], [0.26, 8.33, 41.46], [3.97, 8.33, 39.89], [2.36, 8.33, 39.88], [1.87, 6.93, 39.12], [0.26, 6.93, 39.14], [3.97, 6.93, 37.57], [2.36, 6.93, 37.56], [1.87, 8.33, 36.8], [0.26, 8.33, 36.82], [3.97, 8.33, 35.25], [2.36, 8.33, 35.24], [1.87, 6.93, 34.48], [0.26, 6.93, 34.5], [3.98, 6.93, 32.94], [2.36, 6.94, 32.91], [1.87, 5.55, 32.22], [0.26, 5.53, 32.19], [3.99, 8.33, 30.61], [2.36, 8.33, 30.51], [1.81, 6.89, 29.9], [0.27, 6.94, 29.92]], "relaxed_positions_A": [[2.11, 2.1, 6.73], [0.01, 0.01, 6.78], [0.0, 8.4, 9.56], [2.11, 2.1, 9.51], [2.1, 2.1, 12.66], [0.0, 0.0, 12.66], [0.0, 0.0, 15.64], [2.1, 2.1, 15.64], [2.1, 2.1, 18.61], [0.0, 0.0, 18.61], [0.0, 0.0, 21.58], [2.1, 2.1, 21.58], [2.11, 2.08, 24.56], [0.02, 8.4, 24.57], [-0.0, 8.4, 27.51], [2.16, 2.04, 27.58], [2.11, 6.31, 6.73], [0.01, 4.21, 6.78], [0.0, 4.2, 9.56], [2.11, 6.3, 9.51], [2.1, 6.3, 12.66], [0.0, 4.2, 12.66], [0.0, 4.2, 15.64], [2.1, 6.3, 15.64], [2.1, 6.3, 18.61], [0.0, 4.2, 18.61], [0.0, 4.2, 21.58], [2.1, 6.3, 21.58], [2.11, 6.31, 24.56], [4.22, 4.2, 24.49], [0.02, 4.19, 27.43], [2.16, 6.3, 27.58], [3.85, 2.73, 44.28], [2.37, 2.73, 44.49], [1.88, 1.33, 43.87], [0.25, 1.33, 43.81], [3.96, 1.33, 42.19], [2.35, 1.33, 42.21], [1.87, 2.73, 41.48], [0.25, 2.73, 41.48], [3.96, 2.73, 39.92], [2.35, 2.73, 39.9], [1.86, 1.33, 39.15], [0.25, 1.33, 39.17], [3.96, 1.33, 37.6], [2.35, 1.33, 37.58], [1.86, 2.73, 36.83], [0.25, 2.73, 36.85], [3.96, 2.73, 35.28], [2.35, 2.73, 35.26], [1.86, 1.33, 34.51], [0.25, 1.33, 34.53], [3.97, 1.33, 32.96], [2.35, 1.32, 32.94], [1.85, 8.34, 32.17], [0.25, 8.34, 32.22], [3.97, 2.7, 30.6], [2.35, 2.74, 30.64], [1.8, 1.37, 29.93], [0.26, 1.32, 29.95], [3.85, 5.53, 44.28], [2.37, 5.54, 44.49], [1.88, 4.13, 43.87], [0.25, 4.13, 43.81], [3.96, 4.13, 42.19], [2.35, 4.13, 42.21], [1.87, 5.53, 41.48], [0.25, 5.53, 41.48], [3.96, 5.54, 39.92], [2.35, 5.53, 39.9], [1.86, 4.13, 39.15], [0.25, 4.13, 39.17], [3.96, 4.13, 37.6], [2.35, 4.13, 37.58], [1.86, 5.54, 36.83], [0.25, 5.53, 36.85], [3.96, 5.54, 35.28], [2.35, 5.53, 35.26], [1.86, 4.13, 34.51], [0.25, 4.13, 34.53], [3.97, 4.13, 32.96], [2.35, 4.13, 32.95], [1.86, 2.72, 32.23], [0.25, 2.73, 32.22], [3.97, 5.57, 30.6], [2.35, 5.53, 30.64], [1.78, 4.13, 30.18], [0.27, 4.13, 29.93], [3.85, 8.34, 44.28], [2.37, 8.34, 44.49], [1.88, 6.94, 43.87], [0.25, 6.94, 43.81], [3.96, 6.94, 42.19], [2.35, 6.94, 42.21], [1.87, 8.34, 41.48], [0.25, 8.34, 41.48], [3.96, 8.34, 39.92], [2.35, 8.34, 39.9], [1.86, 6.94, 39.15], [0.25, 6.93, 39.17], [3.96, 6.94, 37.6], [2.35, 6.93, 37.58], [1.86, 8.34, 36.83], [0.25, 8.33, 36.85], [3.96, 8.34, 35.28], [2.35, 8.34, 35.26], [1.86, 6.94, 34.51], [0.25, 6.93, 34.53], [3.97, 6.94, 32.96], [2.35, 6.94, 32.94], [1.86, 5.55, 32.23], [0.25, 5.53, 32.22], [3.98, 8.33, 30.62], [2.35, 8.34, 30.54], [1.8, 6.9, 29.91], [0.26, 6.95, 29.95]], "largest_force_eV_per_A": 0.028}, "notes_on_the_results": {"warnings": ["Spin–orbit coupling may close or invert PbS's gap, so its edges may be out by a few tenths of an eV.", "The comparison with measurements had no search of the whole zone, and took every spin–orbit shift from r²SCAN, so it doesn't test how the edges of PbS are found here."]}, "run_times": ["structure search with the learned potential PET-MAD and D3 (116 atoms): 298 s on 16 vCPUs (AMD EPYC).", "r²SCAN+rVV10 potentials and edges of a bulk crystal in our DFT code, 2 runs (2 to 4 atoms): 3 to 5 s each on 16 vCPUs (AMD EPYC).", "HSE06 band edges of a bulk crystal in our DFT code, 2 runs (2 to 4 atoms): 4 to 8 s each on 16 vCPUs (AMD EPYC).", "r²SCAN+rVV10 relaxation of a slab in our DFT code, 3 runs (32 to 116 atoms): 24 to 165 s each on 16 vCPUs (AMD EPYC).", "r²SCAN+rVV10 single point of a slab in our DFT code, 3 runs (32 to 116 atoms): 16 to 115 s each on 16 vCPUs (AMD EPYC).", "HSE06 band edges of PbS, at listed points and over the zone, in our DFT code (2 atoms): 9 s on 16 vCPUs (AMD EPYC).", "HSE06 band edges of PbS over the zone, without and with spin–orbit coupling, each started from r²SCAN, in our DFT code (2 atoms): 54 s on 16 vCPUs (Intel Xeon).", "HSE06 band edges of BeO, at listed points and over the zone, in our DFT code (4 atoms): 6 s on 16 vCPUs (AMD EPYC)."]}